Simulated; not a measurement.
{"formula": "Pd6AuSb", "space_group": "P4/mmm", "property": "Bader charges", "method": {"name": "r²SCAN, with Bader's analysis of the density", "program": "our DFT code", "known_error": "In our tests on over 100 crystals, our DFT code's and VASP's mean charges of an element differed by 0.01 e in the median, and by about 0.3 e at most, in perchlorates, where our DFT code's match a calculation with all the electrons."}, "notes": ["A Bader charge is not an oxidation state: in a salt it's usually smaller, and in an alloy it also counts how the atoms share the space.", "Our own script averages the atoms' charges, and gives any maximum of the density on a bond between two like atoms of a non-metal or metalloid to those atoms.", "Electrons between the atoms, as in an electride, count as an atom's unless the density has a maximum there.", "The values leave out spin–orbit coupling."], "caution": "The crystal's structure or ground state is in some doubt; see the notes after the results.", "structure": {"cell": {"a": 5.624, "c": 4.005}, "sites": [["Pd", "2e", 0, 0.5, 0.5], ["Pd", "4j", 0.252, 0.252, 0], ["Au", "1b", 0, 0, 0.5], ["Sb", "1d", 0.5, 0.5, 0.5]], "relaxed_in": "r²SCAN", "starting_structure": "a guess, made by putting other elements into another crystal's structure, and relaxing or resizing it with learned potentials"}, "values": {"mean_charges_e": {"Pd": -0.09, "Au": -0.19, "Sb": 0.72}, "mean_basin_volumes_Å3": {"Pd": 15.4, "Au": 17.6, "Sb": 16.6}}, "ground_state": {"method": "r²SCAN", "program": "our DFT code", "energy_above_hull_meV_per_atom": 11, "magnetic_order": "none"}, "notes_on_the_results": {"notes": ["The remaining notes are on the crystal's structure and ground state.", "Learned potentials relaxed some other structures of this formula and put them higher, and DFT didn't calculate them, so one may still be lower."]}, "run_times": {"this_property": ["Our DFT code, r²SCAN single point with Bader charges (8 atoms, 686 k-points): 21 s on 4 vCPUs (AMD EPYC)."]}}